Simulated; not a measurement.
{"series": "Adsorption of OHx on a free monolayer of MoS₂, with one top S in 16 missing", "what_changes": "the number of H", "about": "These values are gathered from the members' own records, and the series may have further members that aren't given here. A pair of members is compared in the methods that have both. The methods disagree on it if two put it in opposite orders, each by more than any stated margin, and it's otherwise too close to tell if one is within that margin. Signs are counted likewise. A percentage is null where the mean size is within the margin. Agreement between methods doesn't show that they're right.", "quantities": [{"quantity": "adsorption energy, in eV", "methods_and_checks": ["Plane-wave PAW DFT, with one adsorbate in a periodic slab's cell. A learned potential proposed the poses, r²SCAN+rVV10 relaxed the best, and the other functionals took its lowest structure, which they relaxed again on metals and left as it was elsewhere, so another form may be lower in them. Each value is for the lowest structure found in which the adsorbate stays whole, counted from the clean slab and the free adsorbate, and is negative for binding. A member that reacted in every start, or in effect in its lowest structure, is missing. Reactions weren't searched for and no barrier was calculated, so a member with no remark on a lower product may be only metastable too. Members can also differ in their cell, as each one's coverage shows, and unlike surfaces in their slab's thickness and in how fully they're ended."], "members": [{"member": "O", "note": "0.7 per nm²; O bonded to the surface's Mo at 2.06 Å, reaching below the outermost atoms; its class is unchecked against measurements", "r²SCAN+rVV10": -7.15, "rev-vdW-DF2": -7.29, "RPBE-D3": -6.72, "HSE06-D3": -6.84, "ωB97M-V": -7.15}, {"member": "OH", "note": "0.7 per nm²; O bonded to the surface's Mo at 2.14 Å; its class is unchecked against measurements", "r²SCAN+rVV10": -3.86, "rev-vdW-DF2": -3.8, "RPBE-D3": -3.37, "HSE06-D3": -3.84, "ωB97M-V": -4.25}, {"member": "H2O", "note": "0.7 per nm²; no bond to the surface; its class is unchecked against measurements", "r²SCAN+rVV10": -0.22, "rev-vdW-DF2": -0.18, "RPBE-D3": -0.18, "HSE06-D3": -0.21, "ωB97M-V": -0.22}], "agreement": {"margin": 0.05, "all methods": {"on_each_member's_sign": {"agree": 3, "disagree": 0}, "on_each_pair's_order": {"agree": 3, "disagree": 0}}, "rev-vdW-DF2 against r²SCAN+rVV10": {"on_each_member's_sign": {"agree": 3, "disagree": 0}, "on_each_pair's_order": {"agree": 3, "disagree": 0}, "mean_difference": -0.0133, "mean_absolute_difference_as_percent_of_the_mean_size": 2.1, "mean_absolute_difference_in_changes_between_members_as_percent_of_their_mean_size": 2.9}, "RPBE-D3 against r²SCAN+rVV10": {"on_each_member's_sign": {"agree": 3, "disagree": 0}, "on_each_pair's_order": {"agree": 3, "disagree": 0}, "mean_difference": 0.32, "mean_absolute_difference_as_percent_of_the_mean_size": 8.5, "mean_absolute_difference_in_changes_between_members_as_percent_of_their_mean_size": 6.5}, "HSE06-D3 against r²SCAN+rVV10": {"on_each_member's_sign": {"agree": 3, "disagree": 0}, "on_each_pair's_order": {"agree": 3, "disagree": 0}, "mean_difference": 0.113, "mean_absolute_difference_as_percent_of_the_mean_size": 3.0, "mean_absolute_difference_in_changes_between_members_as_percent_of_their_mean_size": 4.3}, "ωB97M-V against r²SCAN+rVV10": {"on_each_member's_sign": {"agree": 3, "disagree": 0}, "on_each_pair's_order": {"agree": 3, "disagree": 0}, "mean_difference": -0.13, "mean_absolute_difference_as_percent_of_the_mean_size": 3.5, "mean_absolute_difference_in_changes_between_members_as_percent_of_their_mean_size": 5.6}}}]}